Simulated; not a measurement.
{"series": "Paramagnetic Pt on a cation's site, where that cation's formal charge and the defect's charge add to +3, with S = 3/2", "what_changes": "the host or the site, and with them perhaps the atom that holds the spin", "about": "These values are gathered from the members' own records, and the series may have further members that aren't given here. A pair of members is compared in the methods that have both. The methods disagree on it if two put it in opposite orders, each by more than any stated margin, and it's otherwise too close to tell if one is within that margin. Signs are counted likewise. A percentage is null where the mean size is within the margin. Agreement between methods doesn't show that they're right.", "quantities": [{"quantity": "the isotropic hyperfine coupling of ¹⁹⁵Pt, in MHz", "methods_and_checks": ["These are calculated by DFT in VASP, in HSE06, a dielectric-dependent PBE0, r²SCAN and PBEsol, all at HSE06's static structure, with no spin–orbit coupling. Even in the hybrids, a small isotropic part can be off by tens of per cent or more for that reason, as each record's tests on radicals show. Each cell has one k-point. For the same spin density a coupling goes as 1/S. Against measured couplings, HSE06's median error in size was 7% for nuclei other than transition-metal guests' own, which passed our check, and 39% for those, which missed it: d³ and d⁵ ions were too small, and the d⁷ and d⁸ ions of Co, Ni and Cu too large."], "members": [{"member": "Pt_Al(0) in wurtzite AlN", "note": "the PAW file's error in its metal's a is large", "HSE06": -941.0, "DD-PBE0": -947.0, "r²SCAN": -677.0, "PBEsol": -567.0}, {"member": "Pt_Ga(0) in wurtzite GaN", "note": "the PAW file's error in its metal's a is large", "HSE06": -1006.0, "DD-PBE0": -929.0, "r²SCAN": -728.0, "PBEsol": -597.0}, {"member": "Pt_Ga(0) in zinc-blende GaAs", "note": "another state is close; the PAW file's error in its metal's a is large", "HSE06": -479.0, "DD-PBE0": -333.0, "r²SCAN": -339.0, "PBEsol": -205.0}, {"member": "Pt_Ga(0) in zinc-blende GaP", "note": "another state is close; the PAW file's error in its metal's a is large", "HSE06": -536.0, "DD-PBE0": -414.0, "r²SCAN": -397.0, "PBEsol": -250.0}, {"member": "Pt_In(0) in zinc-blende InP", "note": "another state is close; the PAW file's error in its metal's a is large", "HSE06": -555.0, "DD-PBE0": -425.0, "r²SCAN": -396.0, "PBEsol": -263.0}], "agreement": {"margin": 1.0, "all methods": {"on_each_member's_sign": {"agree": 5, "disagree": 0}, "on_each_pair's_order": {"agree": 8, "disagree": 1, "too_close_to_tell": 1}}, "DD-PBE0 against HSE06": {"on_each_member's_sign": {"agree": 5, "disagree": 0}, "on_each_pair's_order": {"agree": 9, "disagree": 1}, "mean_difference": 93.8, "mean_absolute_difference_as_percent_of_the_mean_size": 13.7, "mean_absolute_difference_in_changes_between_members_as_percent_of_their_mean_size": 24.5}, "r²SCAN against HSE06": {"on_each_member's_sign": {"agree": 5, "disagree": 0}, "on_each_pair's_order": {"agree": 9, "disagree": 0, "too_close_to_tell": 1}, "mean_difference": 196.0, "mean_absolute_difference_as_percent_of_the_mean_size": 27.9, "mean_absolute_difference_in_changes_between_members_as_percent_of_their_mean_size": 27.6}, "PBEsol against HSE06": {"on_each_member's_sign": {"agree": 5, "disagree": 0}, "on_each_pair's_order": {"agree": 10, "disagree": 0}, "mean_difference": 327.0, "mean_absolute_difference_as_percent_of_the_mean_size": 46.5, "mean_absolute_difference_in_changes_between_members_as_percent_of_their_mean_size": 24.5}}}, {"quantity": "the net spin in the space that is nearer to the guest than to any other atom, in electrons", "methods_and_checks": ["These are calculated by DFT in VASP, in HSE06, a dielectric-dependent PBE0, r²SCAN and PBEsol, all at HSE06's static structure, with no spin–orbit coupling. Even in the hybrids, a small isotropic part can be off by tens of per cent or more for that reason, as each record's tests on radicals show. Each cell has one k-point. For the same spin density a coupling goes as 1/S. Against measured couplings, HSE06's median error in size was 7% for nuclei other than transition-metal guests' own, which passed our check, and 39% for those, which missed it: d³ and d⁵ ions were too small, and the d⁷ and d⁸ ions of Co, Ni and Cu too large."], "members": [{"member": "Pt_Al(0) in wurtzite AlN", "note": "the PAW file's error in its metal's a is large", "HSE06": 1.521, "DD-PBE0": 1.519, "r²SCAN": 1.466, "PBEsol": 1.368}, {"member": "Pt_Ga(0) in wurtzite GaN", "note": "the PAW file's error in its metal's a is large", "HSE06": 1.558, "DD-PBE0": 1.528, "r²SCAN": 1.493, "PBEsol": 1.4}, {"member": "Pt_Ga(0) in zinc-blende GaAs", "note": "another state is close; the PAW file's error in its metal's a is large", "HSE06": 0.985, "DD-PBE0": 0.896, "r²SCAN": 0.936, "PBEsol": 0.809}, {"member": "Pt_Ga(0) in zinc-blende GaP", "note": "another state is close; the PAW file's error in its metal's a is large", "HSE06": 0.99, "DD-PBE0": 0.919, "r²SCAN": 0.926, "PBEsol": 0.819}, {"member": "Pt_In(0) in zinc-blende InP", "note": "another state is close; the PAW file's error in its metal's a is large", "HSE06": 1.001, "DD-PBE0": 0.917, "r²SCAN": 0.927, "PBEsol": 0.805}], "agreement": {"margin": 0.02, "all methods": {"on_each_member's_sign": {"agree": 5, "disagree": 0}, "on_each_pair's_order": {"agree": 6, "disagree": 0, "too_close_to_tell": 4}}, "DD-PBE0 against HSE06": {"on_each_member's_sign": {"agree": 5, "disagree": 0}, "on_each_pair's_order": {"agree": 6, "disagree": 0, "too_close_to_tell": 4}, "mean_difference": -0.0552, "mean_absolute_difference_as_percent_of_the_mean_size": 4.6, "mean_absolute_difference_in_changes_between_members_as_percent_of_their_mean_size": 13.6}, "r²SCAN against HSE06": {"on_each_member's_sign": {"agree": 5, "disagree": 0}, "on_each_pair's_order": {"agree": 7, "disagree": 0, "too_close_to_tell": 3}, "mean_difference": -0.0614, "mean_absolute_difference_as_percent_of_the_mean_size": 5.1, "mean_absolute_difference_in_changes_between_members_as_percent_of_their_mean_size": 3.6}, "PBEsol against HSE06": {"on_each_member's_sign": {"agree": 5, "disagree": 0}, "on_each_pair's_order": {"agree": 7, "disagree": 0, "too_close_to_tell": 3}, "mean_difference": -0.171, "mean_absolute_difference_as_percent_of_the_mean_size": 14.1, "mean_absolute_difference_in_changes_between_members_as_percent_of_their_mean_size": 6.2}}}]}